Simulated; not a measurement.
{"series": "Diffusion of C along the Σ13 (31-40)[0001] symmetric tilt boundary of metals", "what_changes": "the host", "about": "These values are gathered from the members' own records, and the series may have further members that aren't given here. A pair of members is compared in the methods that have both. The methods disagree on it if two put it in opposite orders, each by more than any stated margin, and it's otherwise too close to tell if one is within that margin. Signs are counted likewise. A percentage is null where the mean size is within the margin. Agreement between methods doesn't show that they're right.", "quantities": [{"quantity": "activation energy in the easiest direction, in eV", "methods_and_checks": [{"for": ["Co (hcp)"], "about": "Each activation energy counts from the lowest state in its own cell, so a boundary that binds the mover can have a higher one than the crystal and still carry more. H, B, C, N and O were made to travel only as interstitials. This sort missed its lab check, of activation energies in metals. Differences between guests in one metal were off by 0.41 eV, or 148% of their measured size. Differences between metals' self-diffusion were off by 0.50 eV, or 54% of their measured size. Most guests' measurements are of the triple product, which includes segregation, and were compared with the route's top over the guest in the perfect crystal. The median of three of our higher-energy boundaries stood for a polycrystal. Each was taken in its easiest direction, though a real polycrystal needs the harder ones too."}, {"for": ["Ru (hcp)"], "about": "r²SCAN forms and saddles in the DFT code, from a learned potential's search, with the other methods as single points on those structures, scaled to their own lattices. They're at 0 K, with one defect in a small periodic cell. Each activation energy counts from the lowest state in its own cell, so a boundary that binds the mover can have a higher one than the crystal and still carry more. H, B, C, N and O were made to travel only as interstitials. This sort missed its lab check, of activation energies in metals. Differences between guests in one metal were off by 0.41 eV, or 148% of their measured size. Differences between metals' self-diffusion were off by 0.50 eV, or 54% of their measured size. Most guests' measurements are of the triple product, which includes segregation, and were compared with the route's top over the guest in the perfect crystal. The median of three of our higher-energy boundaries stood for a polycrystal. Each was taken in its easiest direction, though a real polycrystal needs the harder ones too."}], "members": [{"member": "Co (hcp)"}, {"member": "Ru (hcp)", "r²SCAN": 0.74, "PBEsol": 0.89, "RPBE": 0.68}]}, {"quantity": "segregation energy of the lowest state, in eV (negative where it's bound)", "methods_and_checks": [{"for": ["Co (hcp)"], "about": "Each activation energy counts from the lowest state in its own cell, so a boundary that binds the mover can have a higher one than the crystal and still carry more. H, B, C, N and O were made to travel only as interstitials. This sort missed its lab check, of activation energies in metals. Differences between guests in one metal were off by 0.41 eV, or 148% of their measured size. Differences between metals' self-diffusion were off by 0.50 eV, or 54% of their measured size. Most guests' measurements are of the triple product, which includes segregation, and were compared with the route's top over the guest in the perfect crystal. The median of three of our higher-energy boundaries stood for a polycrystal. Each was taken in its easiest direction, though a real polycrystal needs the harder ones too."}, {"for": ["Ru (hcp)"], "about": "r²SCAN forms and saddles in the DFT code, from a learned potential's search, with the other methods as single points on those structures, scaled to their own lattices. They're at 0 K, with one defect in a small periodic cell. Each activation energy counts from the lowest state in its own cell, so a boundary that binds the mover can have a higher one than the crystal and still carry more. H, B, C, N and O were made to travel only as interstitials. This sort missed its lab check, of activation energies in metals. Differences between guests in one metal were off by 0.41 eV, or 148% of their measured size. Differences between metals' self-diffusion were off by 0.50 eV, or 54% of their measured size. Most guests' measurements are of the triple product, which includes segregation, and were compared with the route's top over the guest in the perfect crystal. The median of three of our higher-energy boundaries stood for a polycrystal. Each was taken in its easiest direction, though a real polycrystal needs the harder ones too."}], "members": [{"member": "Co (hcp)"}, {"member": "Ru (hcp)", "r²SCAN": -1.22, "PBEsol": -1.3, "RPBE": -1.06}]}, {"quantity": "activation energy in the easiest direction less the perfect crystal's, in eV", "methods_and_checks": [{"for": ["Co (hcp)"], "about": "Each activation energy counts from the lowest state in its own cell, so a boundary that binds the mover can have a higher one than the crystal and still carry more. H, B, C, N and O were made to travel only as interstitials. This sort missed its lab check, of activation energies in metals. Differences between guests in one metal were off by 0.41 eV, or 148% of their measured size. Differences between metals' self-diffusion were off by 0.50 eV, or 54% of their measured size. Most guests' measurements are of the triple product, which includes segregation, and were compared with the route's top over the guest in the perfect crystal. The median of three of our higher-energy boundaries stood for a polycrystal. Each was taken in its easiest direction, though a real polycrystal needs the harder ones too."}, {"for": ["Ru (hcp)"], "about": "r²SCAN forms and saddles in the DFT code, from a learned potential's search, with the other methods as single points on those structures, scaled to their own lattices. They're at 0 K, with one defect in a small periodic cell. Each activation energy counts from the lowest state in its own cell, so a boundary that binds the mover can have a higher one than the crystal and still carry more. H, B, C, N and O were made to travel only as interstitials. This sort missed its lab check, of activation energies in metals. Differences between guests in one metal were off by 0.41 eV, or 148% of their measured size. Differences between metals' self-diffusion were off by 0.50 eV, or 54% of their measured size. Most guests' measurements are of the triple product, which includes segregation, and were compared with the route's top over the guest in the perfect crystal. The median of three of our higher-energy boundaries stood for a polycrystal. Each was taken in its easiest direction, though a real polycrystal needs the harder ones too."}], "members": [{"member": "Co (hcp)"}, {"member": "Ru (hcp)", "r²SCAN": -0.72, "PBEsol": -0.69, "RPBE": -0.72}]}, {"quantity": "activation energy of that mover's dilute flux in the easiest direction less the perfect crystal's, in eV (with the segregation energy counted)", "methods_and_checks": [{"for": ["Co (hcp)"], "about": "Each activation energy counts from the lowest state in its own cell, so a boundary that binds the mover can have a higher one than the crystal and still carry more. H, B, C, N and O were made to travel only as interstitials. This sort missed its lab check, of activation energies in metals. Differences between guests in one metal were off by 0.41 eV, or 148% of their measured size. Differences between metals' self-diffusion were off by 0.50 eV, or 54% of their measured size. Most guests' measurements are of the triple product, which includes segregation, and were compared with the route's top over the guest in the perfect crystal. The median of three of our higher-energy boundaries stood for a polycrystal. Each was taken in its easiest direction, though a real polycrystal needs the harder ones too."}, {"for": ["Ru (hcp)"], "about": "r²SCAN forms and saddles in the DFT code, from a learned potential's search, with the other methods as single points on those structures, scaled to their own lattices. They're at 0 K, with one defect in a small periodic cell. Each activation energy counts from the lowest state in its own cell, so a boundary that binds the mover can have a higher one than the crystal and still carry more. H, B, C, N and O were made to travel only as interstitials. This sort missed its lab check, of activation energies in metals. Differences between guests in one metal were off by 0.41 eV, or 148% of their measured size. Differences between metals' self-diffusion were off by 0.50 eV, or 54% of their measured size. Most guests' measurements are of the triple product, which includes segregation, and were compared with the route's top over the guest in the perfect crystal. The median of three of our higher-energy boundaries stood for a polycrystal. Each was taken in its easiest direction, though a real polycrystal needs the harder ones too."}], "members": [{"member": "Co (hcp)"}, {"member": "Ru (hcp)", "r²SCAN": -1.94, "PBEsol": -1.99, "RPBE": -1.78}]}]}